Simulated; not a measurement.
{"formula": "Mg2Rh3Ga", "space_group": "P-3m1", "property": "orbital make-up of the electronic states", "method": {"name": "r²SCAN, with Löwdin's projections of the states", "program": "our DFT code", "known_error": "In our tests on 61 crystals, our DFT code and VASP agreed within 0.05 eV on a centre and 1 point on a share nine times in ten, but another choice of orbitals often changes a share by 10 to 60% of itself, and typically moves a centre by 0.1 eV, or by 0.3 for an early metal's d and 0.7 for a metal's p."}, "notes": ["Our DFT code projects the states on free atoms' orbitals, made orthogonal by Löwdin's method, and our own script averages over energy, so counts and shares are approximate.", "A shell's centre is the mean energy of the middle 80% of its filled states, over all its element's atoms, and its marks are the means around their 10% and 90% points. Its count includes its share of the bonds, so a formally empty shell has one too.", "Energies are from the Fermi level, and states are counted down to −12 eV, or −17 for Ga 4s and Ga 4p. A shell may have gaps between its marks, so its centre is a mean and needn't be a level. Weight in a distant band can pull a mark far out, and the centre too.", "Densities of states are of both spins, and are converged to about 5%, except beside narrow peaks and in dips. Those at the Fermi level are averaged over about 0.1 eV, so beside a steep edge they take in its tail.", "The rest of the states lies in shells that aren't named, such as most elements' outer s, or in no orbital, as between the atoms. Most metals' empty p shells aren't projected on, so their neighbours' counts and shares take in part of that weight."], "structure": {"cell": {"a": 4.312, "c": 5.268}, "sites": [["Mg", "2d", "1/3", "2/3", 0.1609], ["Rh", "1a", 0, 0, 0], ["Rh", "2d", "1/3", "2/3", 0.6559], ["Ga", "1b", 0, 0, 0.5]], "relaxed_in": "r²SCAN", "starting_structure": "a guess, made by putting other elements into another crystal's structure, and relaxing or resizing it with learned potentials"}, "values": {"filled_shells": {"Rh 4d": {"electrons_per_atom": 8.7, "centre_eV": -2.03, "lower_mark_eV": -3.8, "upper_mark_eV": -0.7}, "Ga 4s": {"electrons_per_atom": 1.2, "centre_eV": -6.97, "lower_mark_eV": -8.3, "upper_mark_eV": -3.0}, "Ga 4p": {"electrons_per_atom": 2.4, "centre_eV": -3.36, "lower_mark_eV": -5.2, "upper_mark_eV": -0.8}}, "states_at_the_fermi_level_per_eV_per_atom": 0.35, "mean_states_per_eV_per_atom_in_ranges_from_the_fermi_level": {"−1.5 to 0 eV": 1.26, "−0.3 to 0 eV": 0.42, "0 to 0.3 eV": 0.33, "0 to 1.5 eV": 0.21}, "shares_at_the_fermi_level_percent": {"Rh 4d": 65, "Ga 4p": 13, "Ga 4s": 2, "the rest": 19}, "states_at_the_fermi_level_per_eV_per_atom_of_its_element": {"Rh 4d": 0.46, "Ga 4s": 0.041, "Ga 4p": 0.28}}, "ground_state": {"method": "r²SCAN", "program": "our DFT code", "energy_above_hull_meV_per_atom": 0, "magnetic_order": "none"}, "notes_on_the_results": {"notes": ["Within 1.5 eV of the Fermi level the density of states, per eV and atom and averaged over about 0.1 eV, is highest (2.10) at −1.15 eV. It stays above half of that from −2.08 to −0.53 eV, which reaches beyond those 1.5 eV. Within 1.5 eV of the Fermi level it is lowest (0.12) at +0.75 eV."]}, "run_times": {"this_property": ["Our DFT code, r²SCAN single point with density of states (6 atoms, 700 k-points, 4,212-point k-mesh for the density of states): 11 s on 16 vCPUs (AMD EPYC)."]}}